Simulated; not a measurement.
{"series": "Ordered monolayers: R = 11-hydroxyundecyl; bare monoclinic HfO₂(-111); 2.29 molecules per nm²", "what_changes": "the head", "about": "These values are gathered from the members' own records, and the series may have further members that aren't given here. A pair of members is compared in the methods that have both. The methods disagree on it if two put it in opposite orders, each by more than any stated margin, and it's otherwise too close to tell if one is within that margin. Signs are counted likewise. A percentage is null where the mean size is within the margin. Agreement between methods doesn't show that they're right.", "quantities": [{"quantity": "the energy of the equation, per molecule, in eV", "methods_and_checks": ["Plane-wave PAW DFT in VASP 6.6.1, at 0 K with no vibrations. rev-vdW-DF2 relaxed the structures, and r²SCAN+rVV10, optB88-vdW and BEEF-vdW are single points on those. These calculations missed our marks against measured monolayers, as their changes of work function are off by 69 to 87%, mostly too negative, and their energies are unchecked. A second, harder search of 55 random layers found a packing over 0.1 eV lower for 3 of them, by up to 0.3 eV (16%). It moved their changes of work function, which depend strongly on the packing, by about 0.14 eV (12%) on average, and by up to 1.6 eV."], "members": [{"member": "R–COOH → RCOO* + H*", "rev-vdW-DF2": -3.36, "r²SCAN+rVV10": -3.69, "optB88-vdW": -3.84, "BEEF-vdW": -2.85}, {"member": "R–PO(OH)₂ → RPO₃H* + H*", "note": "Protons moved as it relaxed. In each cell the molecules have given 2 to the face, where by the equation they give 1. The values are of the relaxed structure.", "rev-vdW-DF2": -4.4, "r²SCAN+rVV10": -4.85, "optB88-vdW": -4.86, "BEEF-vdW": -3.69}, {"member": "R–SH → RS* + H*", "rev-vdW-DF2": -2.45, "r²SCAN+rVV10": -2.73, "optB88-vdW": -2.86, "BEEF-vdW": -1.82}], "agreement": {"margin": 0.1, "all methods": {"on_each_member's_sign": {"agree": 3, "disagree": 0}, "on_each_pair's_order": {"agree": 3, "disagree": 0}}, "r²SCAN+rVV10 against rev-vdW-DF2": {"on_each_member's_sign": {"agree": 3, "disagree": 0}, "on_each_pair's_order": {"agree": 3, "disagree": 0}, "mean_difference": -0.353, "mean_absolute_difference_as_percent_of_the_mean_size": 10.4, "mean_absolute_difference_in_changes_between_members_as_percent_of_their_mean_size": 8.7}, "optB88-vdW against rev-vdW-DF2": {"on_each_member's_sign": {"agree": 3, "disagree": 0}, "on_each_pair's_order": {"agree": 3, "disagree": 0}, "mean_difference": -0.45, "mean_absolute_difference_as_percent_of_the_mean_size": 13.2, "mean_absolute_difference_in_changes_between_members_as_percent_of_their_mean_size": 3.6}, "BEEF-vdW against rev-vdW-DF2": {"on_each_member's_sign": {"agree": 3, "disagree": 0}, "on_each_pair's_order": {"agree": 3, "disagree": 0}, "mean_difference": 0.617, "mean_absolute_difference_as_percent_of_the_mean_size": 18.1, "mean_absolute_difference_in_changes_between_members_as_percent_of_their_mean_size": 10.3}}}, {"quantity": "the change of work function, in eV", "methods_and_checks": ["Plane-wave PAW DFT in VASP 6.6.1, at 0 K with no vibrations. rev-vdW-DF2 relaxed the structures, and r²SCAN+rVV10, optB88-vdW and BEEF-vdW are single points on those. These calculations missed our marks against measured monolayers, as their changes of work function are off by 69 to 87%, mostly too negative, and their energies are unchecked. A second, harder search of 55 random layers found a packing over 0.1 eV lower for 3 of them, by up to 0.3 eV (16%). It moved their changes of work function, which depend strongly on the packing, by about 0.14 eV (12%) on average, and by up to 1.6 eV."], "members": [{"member": "R–COOH → RCOO* + H*", "rev-vdW-DF2": -2.05, "r²SCAN+rVV10": -2.06, "optB88-vdW": -2.05, "BEEF-vdW": -1.97}, {"member": "R–PO(OH)₂ → RPO₃H* + H*", "note": "Protons moved as it relaxed. In each cell the molecules have given 2 to the face, where by the equation they give 1. The values are of the relaxed structure.", "rev-vdW-DF2": -1.34, "r²SCAN+rVV10": -1.3, "optB88-vdW": -1.34, "BEEF-vdW": -1.23}, {"member": "R–SH → RS* + H*", "rev-vdW-DF2": -1.4, "r²SCAN+rVV10": -1.37, "optB88-vdW": -1.39, "BEEF-vdW": -1.31}], "agreement": {"margin": 0.3, "all methods": {"on_each_member's_sign": {"agree": 3, "disagree": 0}, "on_each_pair's_order": {"agree": 2, "disagree": 0, "too_close_to_tell": 1}}, "r²SCAN+rVV10 against rev-vdW-DF2": {"on_each_member's_sign": {"agree": 3, "disagree": 0}, "on_each_pair's_order": {"agree": 2, "disagree": 0, "too_close_to_tell": 1}, "mean_difference": 0.02, "mean_absolute_difference_as_percent_of_the_mean_size": 1.7, "mean_absolute_difference_in_changes_between_members_as_percent_of_their_mean_size": 7.0}, "optB88-vdW against rev-vdW-DF2": {"on_each_member's_sign": {"agree": 3, "disagree": 0}, "on_each_pair's_order": {"agree": 2, "disagree": 0, "too_close_to_tell": 1}, "mean_difference": 0.00333, "mean_absolute_difference_as_percent_of_the_mean_size": 0.2, "mean_absolute_difference_in_changes_between_members_as_percent_of_their_mean_size": 1.4}, "BEEF-vdW against rev-vdW-DF2": {"on_each_member's_sign": {"agree": 3, "disagree": 0}, "on_each_pair's_order": {"agree": 2, "disagree": 0, "too_close_to_tell": 1}, "mean_difference": 0.0933, "mean_absolute_difference_as_percent_of_the_mean_size": 5.8, "mean_absolute_difference_in_changes_between_members_as_percent_of_their_mean_size": 4.2}}}]}